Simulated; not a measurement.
{"material": "F-43m GaSb(110) on F-43m TiNiSn(110)", "family": "junctions of semiconductors and insulators", "design": {"substrate": "TiNiSn", "film": "GaSb", "fit": 1}, "method": "One abrupt interface between two stoichiometric slabs in vacuum, at 0 K, with the film strained to the substrate. Indices are on the axes of each space group's standard setting. Each crystal was relaxed beforehand in r²SCAN+rVV10 in VASP. The learned potential PET-MAD ranked its faces and endings, and with D3 chose the arrangement, and but for magnetic metals and some other magnets set the film's thinning and inner displacements and each slab's far face, which DFT holds as they are. r²SCAN+rVV10 in our DFT code (PAW, 480 eV, dipole correction) relaxed up to 6 Å on each side of the interface, and the same atoms of each slab alone, for up to three pairs of endings. The values are those of the pair with the highest work of separation less the cost of its two cuts, which is the potential's less what the bare slabs gain in DFT. Band edges are those of the unstrained bulk crystals in HSE06, plus any spin–orbit shift from r²SCAN in VASP, lined up by the atoms' potentials in each slab's middle, and followed to the interface along any field there.", "check_against_measurements": {"summary": "The valence offsets were compared with published measurements on 103 pairs, whatever face was measured, and the conduction offsets on 40, many of them derived from measured gaps. They were 0.91 and 0.93 eV off (root mean square). Half of the valence offsets were within 0.38 eV, but 19 missed by over 1 eV, and the worst by 3.9 eV. Sorted afterwards, those with a face that is said to be made neutral by a partly filled plane, or with a warning of a field, did no better than predicting no change, and those with a gap of over 6 eV were about 1.2 eV off. The work and the dipole are unchecked. About a fifth of the library was added after this comparison: most of its magnets, ordered alloys and semimetals, every crystal of over 24 atoms, and those with Pr, Nd or a noble gas.", "properties": {"valence offset": {"bar": "missed, with a mean error in a change of 0.92 eV, against a bar of 0.35 and 1.76 for predicting no change", "least_change_taken_as_resolved": "0.95 eV"}, "conduction offset": {"bar": "missed, with a mean error in a change of 0.70 eV, against a bar of 0.35 and 1.42 for predicting no change", "least_change_taken_as_resolved": "0.95 eV"}}}, "known_limit": "Our DFT code often warns that a k-mesh, which is shifted off Γ, lacks the crystal's symmetry. For 107 bulk crystals with that warning, the HSE06 gaps were within 0.1 eV of VASP's. Its effect on the slabs is untested.", "warnings": ["Nothing tests how far the two crystals would react in time, or whether this interface could be grown. Other faces, endings or oxygen contents can give very different values."], "substrate": {"formula": "TiNiSn", "space_group": "F-43m", "lattice_lengths_A": [5.893, 5.893, 5.893], "face": "(110)", "cells_in_the_ending": 1, "outer_planes_before_relaxing": "TiNiSn, TiNiSn at 2.1 Å", "on_the_relaxed_bare_face": "each element's outermost atom lies at a depth of 0.0 Å for Sn, 0.3 Å for Ti and 0.3 Å for Ni", "hse06_gap_eV": 0.6, "r2scan_rvv10_gap_without_spin_orbit_coupling_eV": 0.54, "spin_orbit_coupling_included": true, "bare_ionisation_energy_eV": 4.87, "bare_electron_affinity_eV": 4.27}, "film": {"formula": "GaSb", "space_group": "F-43m", "lattice_lengths_A": [6.11, 6.11, 6.11], "face": "(110)", "cells_in_the_ending": 1, "outer_planes_before_relaxing": "GaSb, GaSb at 2.2 Å", "on_the_relaxed_bare_face": "each element's outermost atom lies at a depth of 0.0 Å for Sb and 0.8 Å for Ga", "note": "The lattice lengths are the unstrained crystal's, and the bare levels the strained film's.", "hse06_gap_eV": 0.61, "r2scan_rvv10_gap_without_spin_orbit_coupling_eV": 0.49, "spin_orbit_coupling_included": true, "bare_ionisation_energy_eV": 4.47, "bare_electron_affinity_eV": 3.86}, "fit": "1 cell of GaSb(110) on 1 of TiNiSn(110), with [1-10] along [1-10], in 24.6 Å² and 55 atoms; the film is strained by −3.5% and −3.5% in the plane and +2.4% along its normal", "values": {"valence_offset_eV": 0.13, "conduction_offset_eV": 0.15, "work_of_separation_J_per_m2": 2.57, "shortest_distance_across_A": 2.48, "interface_dipole_eV": -0.27, "alignment": "between types I and II, as the two valence edges are nearly level"}, "standard_errors": {}, "definitions": {"valence_offset_eV": "The film's valence edge less the substrate's.", "conduction_offset_eV": "The film's conduction edge less the substrate's.", "work_of_separation_J_per_m2": "The energy to part the interface into two relaxed slabs, with the film still strained.", "shortest_distance_across_A": "The shortest distance between an atom of the substrate and one of the film.", "interface_dipole_eV": "How far joining raises the film's levels against the substrate's, from where a common vacuum level puts them."}, "search": ["the learned potential PET-MAD, with D3's dispersion, relaxed 32 placings, and has a work of separation of 2.54 J/m² for this one", "TiNiSn ends, before relaxing and in one cell of its face, in TiNiSn, TiNiSn at 2.1 Å", "GaSb ends, before relaxing and in one cell of its face, in GaSb, GaSb at 2.2 Å"], "other_endings": [], "bonding": "shortest distance across 2.48 Å (Sb–Ni, the film's atom first); contacts within 1.17 times their covalent radii and 0.7 Å of both atoms' shortest: Sb–Ni 4.1 per nm² at 2.48 Å, Ga–Sn 4.1 per nm² at 2.67 Å, Ga–Ti 4.1 per nm² at 2.67 Å, Sb–Ti 8.1 per nm² at 2.97 Å", "structure": {"cell_A": [[4.167, 0.0, 0.0], [0.0, 5.893, 0.0], [0.0, 0.0, 60.48]], "symbols": "Ti Ni Sn Ti Ni Sn Ti Ni Sn Ti Ni Sn Ti Ni Sn Ti Ni Sn Ti Ni Sn Ti Ni Sn Ti Ni Sn Ti Ni Sn Ti Ni Sn Ga Sb Ga Sb Ga Sb Ga Sb Ga Sb Ga Sb Ga Sb Ga Sb Ga Sb Ga Sb Ga Sb", "substrate_atoms": 33, "positions_from_the_learned_potential_A": [[0.0, 5.79, 7.76], [2.08, 4.35, 7.75], [0.0, 2.87, 7.48], [2.09, 2.94, 9.67], [0.0, 1.46, 9.7], [2.08, 0.01, 9.74], [0.0, 0.0, 11.8], [2.08, 4.42, 11.79], [4.17, 2.95, 11.77], [2.08, 2.95, 13.86], [0.0, 1.47, 13.86], [2.08, 0.0, 13.86], [0.0, 0.0, 15.94], [2.08, 4.42, 15.94], [0.0, 2.95, 15.94], [2.08, 2.95, 18.03], [0.0, 1.47, 18.03], [2.08, 0.0, 18.03], [0.0, 0.0, 20.11], [2.08, 4.42, 20.11], [0.0, 2.95, 20.11], [2.08, 2.95, 22.19], [0.0, 1.47, 22.19], [2.08, 0.0, 22.19], [0.0, 5.89, 24.27], [2.08, 4.41, 24.25], [4.16, 2.94, 24.28], [2.08, 2.95, 26.36], [4.16, 1.46, 26.35], [2.08, 0.0, 26.32], [0.0, 5.87, 28.4], [2.08, 4.45, 28.37], [4.16, 2.97, 28.43], [4.16, 0.86, 52.18], [2.07, 5.46, 53.0], [2.08, 4.32, 50.59], [4.16, 2.76, 50.42], [4.16, 1.32, 48.24], [2.08, 5.67, 48.29], [2.08, 4.29, 46.06], [4.16, 2.75, 46.06], [4.16, 1.34, 43.84], [2.08, 5.7, 43.84], [2.08, 4.29, 41.63], [4.16, 2.75, 41.63], [4.16, 1.34, 39.42], [2.08, 5.7, 39.42], [2.08, 4.29, 37.21], [4.16, 2.75, 37.21], [4.16, 1.33, 35.02], [2.08, 5.7, 34.99], [2.08, 4.3, 32.77], [4.16, 2.77, 32.83], [4.16, 1.47, 30.61], [2.08, 5.66, 30.53]], "relaxed_positions_A": [[0.0, 5.79, 7.76], [2.08, 4.35, 7.75], [0.0, 2.87, 7.48], [2.09, 2.94, 9.67], [0.0, 1.46, 9.7], [2.08, 0.01, 9.74], [0.0, 0.0, 11.8], [2.08, 4.42, 11.79], [4.17, 2.95, 11.77], [2.08, 2.95, 13.86], [0.0, 1.47, 13.86], [2.08, 0.0, 13.86], [0.0, 0.0, 15.94], [2.08, 4.42, 15.94], [0.0, 2.95, 15.94], [2.08, 2.95, 18.03], [0.0, 1.47, 18.03], [2.08, 0.0, 18.03], [0.0, 0.0, 20.11], [2.08, 4.42, 20.11], [0.0, 2.95, 20.11], [2.08, 2.95, 22.19], [0.0, 1.47, 22.19], [2.08, 0.0, 22.19], [-0.0, 5.89, 24.26], [2.08, 4.42, 24.27], [4.17, 2.94, 24.28], [2.08, 2.95, 26.36], [4.17, 1.47, 26.36], [2.08, 0.02, 26.32], [-0.0, 5.88, 28.42], [2.08, 4.46, 28.35], [4.17, 2.97, 28.43], [4.16, 0.86, 52.22], [2.08, 5.46, 53.04], [2.08, 4.32, 50.63], [4.16, 2.76, 50.45], [4.17, 1.32, 48.27], [2.08, 5.67, 48.33], [2.08, 4.28, 46.09], [4.16, 2.75, 46.09], [4.17, 1.33, 43.88], [2.08, 5.7, 43.88], [2.08, 4.28, 41.67], [4.16, 2.75, 41.67], [4.17, 1.33, 39.46], [2.08, 5.7, 39.46], [2.08, 4.28, 37.24], [4.16, 2.75, 37.24], [4.16, 1.32, 35.05], [2.08, 5.69, 35.02], [2.08, 4.31, 32.78], [4.17, 2.77, 32.86], [4.17, 1.47, 30.64], [2.08, 5.65, 30.53]], "largest_force_eV_per_A": 0.024}, "run_times": ["structure search with the learned potential PET-MAD and D3 (55 atoms): 102 s on 16 vCPUs (AMD EPYC).", "r²SCAN+rVV10 potentials and edges of a bulk crystal in our DFT code, 2 runs (2 to 3 atoms): 4 to 7 s each on 16 vCPUs (AMD EPYC).", "HSE06 band edges of a bulk crystal in our DFT code, 2 runs (2 to 3 atoms): 8 to 9 s each on 16 vCPUs (AMD EPYC, Intel Xeon).", "r²SCAN+rVV10 relaxation of a slab in our DFT code, 3 runs (22 to 55 atoms): 45 to 168 s each on 16 vCPUs (Intel Xeon).", "r²SCAN+rVV10 single point of a slab in our DFT code, 3 runs (22 to 55 atoms): 34 to 103 s each on 16 vCPUs (Intel Xeon)."]}